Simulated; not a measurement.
{"material": "Fm-3m Au(111) on I4₁/amd TiO₂(101)", "family": "metals on semiconductors and insulators", "design": {"substrate": "TiO2 I4_1/amd", "film": "Au", "fit": 1}, "method": "One abrupt interface between two stoichiometric slabs in vacuum, at 0 K, with the film strained to the substrate. Indices are on the axes of each space group's standard setting. Each crystal was relaxed beforehand in r²SCAN+rVV10 in VASP. The learned potential PET-MAD ranked its faces and endings, and with D3 chose the arrangement, and but for magnetic metals and some other magnets set the film's thinning and inner displacements and each slab's far face, which DFT holds as they are. r²SCAN+rVV10 in our DFT code (PAW, 480 eV, dipole correction) relaxed up to 6 Å on each side of the interface, and the same atoms of each slab alone, for up to three pairs of endings. The values are those of the pair with the highest work of separation less the cost of its two cuts, which is the potential's less what the bare slabs gain in DFT. Band edges are those of the unstrained bulk crystals in HSE06, plus any spin–orbit shift from r²SCAN in VASP, lined up by the atoms' potentials in each slab's middle, and followed to the interface along any field there.", "check_against_measurements": {"summary": "The barriers were compared with published measurements on 249 pairs, whatever face was measured and with a pair's two barriers related by its measured gap, and were 0.45 eV off for electrons and 0.53 for holes (root mean square), with the largest misses on wide gaps. Their differences between two substrates under one metal beat predicting none, though for electrons only narrowly without the gaps of over 5 eV, but those between two metals on one substrate didn't: they were 0.44 eV off against 0.38, though 70% of those measured at 0.2 eV or more had the right sign. The works were compared with those of 62 pairs, mostly from liquid drops on ceramics or glass and then raised by 28% (the median by which the solid metals' calculated surface energies exceed their liquids' measured surface tensions), and were 0.76 J/m² too high on average, most of all on nitrides, SiC and diamond, and their differences were worse than predicting none (1.04 against 0.54 J/m²). The dipole is unchecked. Where two metals' barriers were calculated to differ by 0.65 eV or more, the measured difference was typically a third of that, so a ranking of metals is the calculation's, and may not hold in real contacts. The 25 electron barriers that were calculated at 0.6 eV or less, with 1.5 eV or more for holes, were 0.5 eV too low on average. About a fifth of the library was added after this comparison: most of its magnets, ordered alloys and semimetals, every crystal of over 24 atoms, and those with Pr, Nd or a noble gas. Eleven electron barriers with those metals, seven of them Cr's, were then 0.77 eV off, or 0.43 without Cr on BN, which was 2.2 eV too low. Three more were stopped unfinished.", "properties": {"electron barrier": {"bar": "missed, with an error in a change of substrate of 0.63 eV, against a bar of 0.40 and 1.31 for predicting no change", "least_change_taken_as_resolved": "0.65 eV"}, "hole barrier": {"bar": "missed, with an error in a change of substrate of 0.80 eV, against a bar of 0.40 and 1.71 for predicting no change", "least_change_taken_as_resolved": "0.8 eV"}}, "failed": {"a barrier's change between two metals on one substrate": "an error of 0.44 eV, against a bar of 0.40 and 0.38 for predicting no change", "work of separation": "an error in a change of 1.04 J/m², against a bar of 0.45 and 0.54 for predicting no change"}}, "warnings": ["Nothing tests how far the two crystals would react in time, or whether this interface could be grown. Other faces, endings or oxygen contents can give very different values."], "caution": "Some of these results are doubtful; see the notes after them.", "substrate": {"formula": "TiO2", "space_group": "I4_1/amd", "lattice_lengths_A": [3.785, 3.785, 9.516], "face": "(101)", "cells_in_the_ending": 1, "outer_planes_before_relaxing": "O, TiO at 0.8 Å, TiO at 1.5 Å, O at 2.3 Å", "on_the_relaxed_bare_face": "each element's outermost atom lies at a depth of 0.0 Å for O and 0.8 Å for Ti", "hse06_gap_eV": 3.59, "r2scan_rvv10_gap_without_spin_orbit_coupling_eV": 2.48, "spin_orbit_coupling_included": false, "bare_ionisation_energy_eV": 8.53, "bare_electron_affinity_eV": 4.94}, "film": {"formula": "Au", "space_group": "Fm-3m", "lattice_lengths_A": [4.112, 4.112, 4.112], "face": "(111)", "cells_in_the_ending": 1, "outer_planes_before_relaxing": "Au, Au at 2.4 Å", "note": "The lattice lengths are the unstrained crystal's, and the bare levels the strained film's.", "bare_work_function_eV": 5.33}, "fit": "8 cells of Au(111) on 3 of TiO₂(101), with [3-2-1] along [1-3-1], in 58.2 Å² and 148 atoms; the film is strained by +1.7% and −2.4% in the plane and +0.5% along its normal", "values": {"electron_barrier_eV": 0.29, "hole_barrier_eV": 3.3, "work_of_separation_J_per_m2": 0.58, "shortest_distance_across_A": 2.44, "interface_dipole_eV": 0.1}, "standard_errors": {"electron_barrier_eV": 0.2, "hole_barrier_eV": 0.2, "interface_dipole_eV": 0.2}, "definitions": {"electron_barrier_eV": "The substrate's conduction edge less the Fermi level.", "hole_barrier_eV": "The Fermi level less the substrate's valence edge.", "work_of_separation_J_per_m2": "The energy to part the interface into two relaxed slabs, with the film still strained.", "shortest_distance_across_A": "The shortest distance between an atom of the substrate and one of the film.", "interface_dipole_eV": "How far joining raises the film's levels against the substrate's, from where a common vacuum level puts them.", "standard_errors": "Rough allowances for tied endings, a field in a slab, charge in r²SCAN's bands or a semimetal's gap on the k-mesh. They aren't statistical, and leave out the method's own error."}, "search": ["the learned potential PET-MAD, with D3's dispersion, relaxed 32 placings, and has a work of separation of 0.54 J/m² for this one", "TiO₂ ends, before relaxing and in one cell of its face, in O, TiO at 0.8 Å, TiO at 1.5 Å, O at 2.3 Å"], "other_endings": [], "bonding": "shortest distance across 2.44 Å (Au–O, the film's atom first); contacts within 1.17 times their covalent radii and 0.7 Å of both atoms' shortest: Au–Ti 3.4 per nm² at 3.24–3.32 Å", "structure": {"cell_A": [[-5.678, -5.121, 0.0], [5.678, -5.121, 0.0], [0.0, 0.0, 46.08]], "symbols": "O Ti O O Ti O O Ti O O Ti O O Ti O O Ti O O Ti O O Ti O O Ti O O Ti O O Ti O O Ti O O Ti O O Ti O O Ti O O Ti O O Ti O O Ti O O Ti O O Ti O O Ti O O Ti O O Ti O O Ti O O Ti O O Ti O O Ti O O Ti O O Ti O O Ti O O Ti O O Ti O O Ti O O Ti O O Ti O O Ti O Au Au Au Au Au Au Au Au Au Au Au Au Au Au Au Au Au Au Au Au Au Au Au Au Au Au Au Au Au Au Au Au Au Au Au Au Au Au Au Au", "substrate_atoms": 108, "positions_from_the_learned_potential_A": [[-1.9, -4.17, 7.12], [-1.9, -2.56, 7.98], [-0.0, -2.06, 7.76], [3.78, -5.73, 8.53], [-0.01, -0.23, 8.54], [-1.89, -3.5, 9.49], [-0.0, -0.62, 10.58], [-1.89, -3.98, 11.38], [0.0, -3.58, 11.51], [-1.89, -2.1, 12.06], [-0.0, -1.74, 12.21], [-1.89, -5.01, 12.94], [-0.0, -2.07, 14.11], [-0.0, -0.22, 14.85], [-0.0, -4.98, 14.99], [-1.89, -3.5, 15.58], [-0.0, -3.13, 15.73], [-0.0, -1.29, 16.46], [-0.0, -3.47, 17.63], [-0.0, -1.62, 18.36], [3.79, -6.38, 18.51], [-1.89, -4.9, 19.1], [-0.0, -4.53, 19.24], [-0.0, -2.69, 19.98], [-0.0, -4.87, 21.15], [-0.0, -3.02, 21.88], [-1.89, -2.68, 22.02], [0.0, -1.19, 22.59], [3.79, -5.91, 22.69], [0.0, -4.14, 23.51], [3.78, -6.38, 24.6], [-0.01, -4.5, 25.49], [-1.89, -4.12, 25.55], [0.0, -2.67, 26.3], [-1.89, -2.19, 26.13], [3.81, -5.66, 26.96], [1.89, -4.17, 7.12], [1.89, -2.56, 7.98], [-1.89, -7.18, 7.76], [-3.79, -5.73, 8.53], [-1.9, -5.35, 8.54], [1.89, -3.5, 9.49], [-1.89, -5.74, 10.58], [1.9, -3.98, 11.38], [3.79, -3.58, 11.51], [1.89, -2.1, 12.06], [-1.89, -6.86, 12.21], [1.89, -5.01, 12.94], [-1.89, -7.19, 14.11], [-1.89, -5.34, 14.85], [3.79, -4.98, 14.99], [1.89, -3.5, 15.58], [-1.89, -8.26, 15.73], [-1.89, -6.41, 16.46], [3.79, -3.47, 17.63], [-1.89, -6.74, 18.36], [-3.79, -6.38, 18.51], [1.89, -4.9, 19.1], [3.79, -4.53, 19.24], [-1.89, -7.81, 19.98], [3.79, -4.87, 21.15], [-1.89, -8.14, 21.88], [1.89, -2.67, 22.02], [-1.89, -6.3, 22.59], [-3.78, -5.91, 22.69], [3.79, -4.14, 23.51], [-3.79, -6.38, 24.6], [3.79, -4.49, 25.48], [1.89, -4.13, 25.57], [-1.89, -7.79, 26.29], [1.89, -2.19, 26.12], [-3.79, -5.66, 26.96], [-0.0, -9.29, 7.12], [-0.0, -7.68, 7.98], [1.89, -7.18, 7.76], [-0.0, -5.73, 8.53], [1.88, -5.35, 8.54], [-0.0, -8.62, 9.49], [1.89, -5.74, 10.58], [0.0, -9.1, 11.38], [-3.79, -3.58, 11.51], [-0.0, -7.22, 12.06], [1.89, -6.86, 12.21], [-0.0, -10.13, 12.94], [1.89, -7.19, 14.11], [1.89, -5.34, 14.85], [-3.79, -4.98, 14.99], [-0.0, -8.62, 15.58], [1.89, -8.26, 15.73], [1.89, -6.41, 16.46], [-3.79, -3.47, 17.63], [1.89, -6.74, 18.36], [-0.0, -6.38, 18.51], [-0.0, -10.02, 19.1], [-3.79, -4.53, 19.24], [1.89, -7.81, 19.98], [-3.79, -4.87, 21.15], [1.89, -8.14, 21.88], [0.0, -7.8, 22.02], [1.89, -6.31, 22.59], [0.0, -5.91, 22.7], [-3.78, -4.14, 23.51], [0.0, -6.38, 24.61], [-3.79, -4.49, 25.48], [0.0, -9.25, 25.56], [1.89, -7.79, 26.28], [-0.0, -7.3, 26.14], [-0.02, -5.65, 26.96], [-2.57, -4.57, 38.96], [-2.57, -2.87, 36.52], [-1.16, -3.74, 34.13], [-2.58, -4.62, 31.75], [-2.57, -2.92, 29.34], [1.69, -2.01, 38.96], [-3.99, -5.43, 36.52], [-2.58, -6.3, 34.13], [1.68, -2.05, 31.75], [-4.01, -5.46, 29.35], [0.27, -4.57, 38.96], [0.26, -2.87, 36.52], [1.68, -3.74, 34.13], [0.26, -4.61, 31.77], [0.26, -2.93, 29.36], [-1.15, -7.13, 38.96], [-1.15, -5.43, 36.52], [0.26, -6.3, 34.13], [-1.16, -7.17, 31.76], [-1.17, -5.48, 29.37], [3.11, -4.57, 38.96], [3.1, -2.87, 36.52], [-1.16, -8.86, 34.13], [3.1, -4.61, 31.76], [3.09, -2.92, 29.35], [1.69, -7.13, 38.96], [1.68, -5.43, 36.52], [3.1, -6.3, 34.13], [1.68, -7.18, 31.76], [1.68, -5.48, 29.38], [0.27, -9.69, 38.96], [0.26, -7.99, 36.52], [-3.99, -3.74, 34.13], [0.26, -9.74, 31.73], [0.25, -8.04, 29.33], [-1.15, -2.01, 38.96], [4.52, -5.43, 36.52], [0.26, -1.18, 34.13], [-1.16, -2.05, 31.75], [4.52, -5.47, 29.35]], "relaxed_positions_A": [[-1.9, -4.17, 7.12], [-1.9, -2.56, 7.98], [-0.0, -2.06, 7.76], [3.78, -5.73, 8.53], [-0.01, -0.23, 8.54], [-1.89, -3.5, 9.49], [-0.0, -0.62, 10.58], [-1.89, -3.98, 11.38], [0.0, -3.58, 11.51], [-1.89, -2.1, 12.06], [0.0, -1.74, 12.21], [-1.89, -5.01, 12.94], [0.0, -2.07, 14.11], [0.0, -0.22, 14.85], [0.0, -4.98, 14.99], [-1.89, -3.5, 15.58], [0.0, -3.13, 15.73], [0.0, -1.29, 16.46], [0.0, -3.47, 17.63], [0.0, -1.62, 18.36], [3.79, -6.38, 18.51], [-1.89, -4.9, 19.1], [0.0, -4.53, 19.24], [0.0, -2.69, 19.98], [0.0, -4.87, 21.15], [0.0, -3.02, 21.88], [-1.89, -2.67, 22.01], [-0.0, -1.18, 22.6], [3.79, -5.91, 22.71], [0.0, -4.13, 23.5], [3.78, -6.36, 24.62], [-0.0, -4.47, 25.49], [-1.89, -4.09, 25.55], [0.0, -2.65, 26.31], [-1.89, -2.16, 26.17], [3.81, -5.62, 26.96], [1.89, -4.17, 7.12], [1.89, -2.56, 7.98], [-1.89, -7.18, 7.76], [-3.79, -5.73, 8.53], [-1.9, -5.35, 8.54], [1.89, -3.5, 9.49], [-1.89, -5.74, 10.58], [1.9, -3.98, 11.38], [3.79, -3.58, 11.51], [1.89, -2.1, 12.06], [-1.89, -6.86, 12.21], [1.89, -5.01, 12.94], [-1.89, -7.19, 14.11], [-1.89, -5.34, 14.85], [3.79, -4.98, 14.99], [1.89, -3.5, 15.58], [-1.89, -8.26, 15.73], [-1.89, -6.41, 16.46], [3.79, -3.47, 17.63], [-1.89, -6.74, 18.36], [-3.79, -6.38, 18.51], [1.89, -4.9, 19.1], [3.79, -4.53, 19.24], [-1.89, -7.81, 19.98], [3.79, -4.87, 21.15], [-1.89, -8.14, 21.88], [1.89, -2.66, 22.01], [-1.89, -6.31, 22.6], [-3.78, -5.91, 22.71], [3.78, -4.13, 23.5], [-3.78, -6.37, 24.62], [3.79, -4.47, 25.49], [1.89, -4.1, 25.56], [-1.9, -7.77, 26.3], [1.89, -2.16, 26.16], [-3.8, -5.62, 26.96], [-0.0, -9.29, 7.12], [-0.0, -7.68, 7.98], [1.89, -7.18, 7.76], [-0.0, -5.73, 8.53], [1.88, -5.35, 8.54], [-0.0, -8.62, 9.49], [1.89, -5.74, 10.58], [0.0, -9.1, 11.38], [-3.79, -3.58, 11.51], [0.0, -7.22, 12.06], [1.89, -6.86, 12.21], [0.0, -10.13, 12.94], [1.89, -7.19, 14.11], [1.89, -5.34, 14.85], [-3.79, -4.98, 14.99], [0.0, -8.62, 15.58], [1.89, -8.26, 15.73], [1.89, -6.41, 16.46], [-3.79, -3.47, 17.63], [1.89, -6.74, 18.36], [0.0, -6.38, 18.51], [0.0, -10.02, 19.1], [-3.79, -4.53, 19.24], [1.89, -7.81, 19.98], [-3.79, -4.87, 21.15], [1.89, -8.14, 21.88], [0.0, -7.79, 22.01], [1.89, -6.31, 22.59], [0.0, -5.91, 22.72], [-3.78, -4.13, 23.5], [0.0, -6.36, 24.62], [-3.79, -4.46, 25.48], [0.0, -9.21, 25.55], [1.89, -7.77, 26.29], [-0.0, -7.28, 26.17], [-0.02, -5.62, 26.96], [-2.58, -4.59, 38.98], [-2.58, -2.89, 36.53], [-1.16, -3.76, 34.15], [-2.58, -4.61, 31.78], [-2.56, -2.88, 29.33], [1.68, -2.03, 38.98], [-4.0, -5.45, 36.53], [-2.58, -6.32, 34.15], [1.68, -2.04, 31.77], [-4.0, -5.43, 29.38], [0.26, -4.59, 38.98], [0.26, -2.89, 36.53], [1.68, -3.76, 34.15], [0.26, -4.61, 31.79], [0.27, -2.9, 29.35], [-1.16, -7.15, 38.98], [-1.16, -5.45, 36.53], [0.26, -6.32, 34.15], [-1.16, -7.17, 31.77], [-1.17, -5.45, 29.38], [3.1, -4.59, 38.98], [3.1, -2.89, 36.53], [-1.16, -8.88, 34.15], [3.1, -4.61, 31.79], [3.08, -2.89, 29.35], [1.68, -7.15, 38.98], [1.68, -5.45, 36.53], [3.1, -6.32, 34.15], [1.68, -7.17, 31.78], [1.68, -5.46, 29.39], [0.26, -9.71, 38.98], [0.26, -8.01, 36.53], [-4.0, -3.76, 34.15], [0.26, -9.73, 31.77], [0.25, -8.0, 29.32], [-1.16, -2.03, 38.98], [4.52, -5.45, 36.53], [0.26, -1.2, 34.15], [-1.16, -2.05, 31.77], [4.53, -5.44, 29.38]], "largest_force_eV_per_A": 0.016}, "notes_on_the_results": {"known_limit": "Against measurements of liquid metals on crystals with a gap, this method's works of separation did worse than predicting no change. They are those of ideal, clean faces, and can be many times the measured ones, above all on diamond, SiC and nitrides. Our DFT code often warns that a k-mesh, which is shifted off Γ, lacks the crystal's symmetry. For 107 bulk crystals with that warning, the HSE06 gaps were within 0.1 eV of VASP's. Its effect on the slabs is untested. ", "warnings": ["The Fermi level has reached r²SCAN's own conduction band, whose carriers hold it back, so the barriers are less sure. The edges are read just behind the relaxed atoms."]}, "run_times": ["structure search with the learned potential PET-MAD and D3 (148 atoms): 171 s on 16 vCPUs (Intel Xeon).", "r²SCAN+rVV10 potentials and edges of a bulk crystal in our DFT code (6 atoms): 7 s on 16 vCPUs (Intel Xeon).", "HSE06 band edges of a bulk crystal in our DFT code (6 atoms): 8 s on 16 vCPUs (AMD EPYC).", "r²SCAN+rVV10 relaxation of a slab in our DFT code, 3 runs (40 to 148 atoms): 17 to 202 s each on 16 vCPUs (AMD EPYC).", "r²SCAN+rVV10 single point of a slab in our DFT code, 3 runs (40 to 148 atoms): 52 to 289 s each on 16 vCPUs (AMD EPYC, Intel Xeon)."]}